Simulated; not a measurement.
{"reaction": "RuOF4 + H2 → RuH(OH)F4", "what": "Addition in the gas: the H–H bond of H2 adds across Ru=O, with H going to Ru.", "about": "One reaction of two uncharged molecules in the gas. The first is a precursor for atomic layer or chemical vapour deposition, a fragment of one or the product of its earlier exchanges, and the other a co-reactant, etchant, by-product or radical that it may meet. Such reactions run where doses overlap, and are only analogues of those on a surface. The reaction was listed by rule, so the same pair may react faster in another way, and its molecules may never have been made. Each is taken as a monomer, though some, such as BH3 and many of Al's, dimerise. Formulas show which atoms are joined, and no multiple bonds.", "method": {"program": "PySCF 2.15.1, in Gaussian basis sets with density fitting. Elements beyond Kr have scalar-relativistic core potentials, and lighter ones no relativity.", "search": "The learned potential OrbMol-v2 searched each molecule's shapes, conformers and spins. It sought the path from random guesses with the bonds half made, and by drawing the free molecules together, and followed each saddle down on both sides. Isomers of one complex are taken to interconvert freely.", "structures": "The lowest few forms of each molecule and the lowest path's saddles were relaxed in ωB97X-D3(BJ), in def2-TZVP with def2-SVP on C and H. So were that path's intermediates, and the reactants' complex and the deepest one where the potential binds them by over 34 kJ/mol, in one whole spin. That functional also gave the harmonic vibrations (by finite differences), the dipoles, the Mayer bond orders and the Hirshfeld charges, whose free atoms are spherical, spin-restricted Hartree–Fock ones. A structure that is marked as repeated is ωB97X-V's instead, as are its vibrations.", "energies": "Single points on those structures in def2-TZVPD, with no counterpoise correction. ωB97M-V is the main method, and each molecule has the spin that is lowest in it. Open shells are unrestricted, and so is a singlet saddle, pair's complex or molecule with a partly filled d shell, where ωB97X-D3(BJ) finds that lower. Those states were tested for stability only in that functional, from which the others start. The d⁰ molecules of Cr, Ru and Os were tested too, unless a doubt says otherwise, but are taken as open shells only where all four functionals prefer that by 8 kJ/mol or more, since exact exchange favours it. Other singlet molecules are restricted and untested. r²SCAN has no exact exchange, and usually puts barriers too low. Spin–orbit coupling is left out, but for the levels of free O, OH and halogen atoms, which are from separate first-order PBE0 runs in our DFT code.", "thermal_terms": "Ideal gases at 1 bar, of rigid rotors with unscaled harmonic vibrations, each in one conformer. The entropy of modes under about 100 cm⁻¹ is damped by Grimme's formula. All the methods share these terms.", "rates": "Transition-state theory from the free reactants over each saddle, with Eckart's tunnelling. That is in series with their meeting, as hard spheres 5 Å across, and with the products' parting, by detailed balance with such a meeting (or for a single product, with its falling apart at kT/h). They're forward rates, in the limit of high pressure, with any complex in a steady state. An error of 10 kJ/mol changes one eightfold at 300 °C. The shared entropies' error can be tenfold too, and isn't in the spread."}, "known_errors": ["Against measurements on small molecules, ωB97M-V missed three of our five marks. Its reaction enthalpies are off by 7 kJ/mol on average (8%) in 27 cases with no transition metal, which passed, and by 20 (24%) in 14 with one, which missed. Its 16 rates of abstraction are off threefold on average, which passed. Its 12 other rates are off twentyfold, and their changes between like cases by 106%, which missed. The worst are its only two of transition metals: Ti(NMe2)4 with NH3 is ten million times too slow, for no known reason, and Fe(CO)4 with H2, which changes spin, 20,000 times too fast. Its 20 activation energies are off by 7 kJ/mol (42%), which missed. In that order CCSD(T), which lacks that Ti case, is off by 6%, 16%, elevenfold, eightfold and 21%. Four more cases have no calculated rate. Nearly all the rates are of silanes and germanes, and none is of Mo, W, Ru, Rh or Ir, nor of an exchange between centres, a silylation, an addition to an oxo or a transfer of O.", "In 47 random cases with a rate, most of them small, a separate search from other random starts gave one over ten times higher in 1 (2%), by 300,000 times, and over ten times lower in 2.", "DFT refines only the potential's lowest saddle for a stage, unless that fails. "], "molecules": {"RuOF4": {"spin": "singlet", "other_spins_over_it_kJ_mol": {"triplet": {"ωB97M-V": 39.7, "PW6B95-D3(BJ)": 29.9, "PBE0-D3(BJ)": 22.1, "r²SCAN-D4": 12.0}}, "charges_e": ["Ru +1.00"], "dipole_D": 2.36, "symmetry_number": 4}, "H2": {"spin": "singlet", "reacting_bonds": ["H–H 0.76 Å, order 1.00"], "dipole_D": 0.0, "symmetry_number": 2}, "RuH(OH)F4": {"repeated": "So it was repeated in ωB97X-V, which gave any structure and vibrations here. ", "spin": "triplet", "reacting_bonds": ["Ru–H 1.55 Å, order 0.91", "H–O 0.99 Å, order 0.95"], "charges_e": ["Ru +0.81"], "dipole_D": 2.21, "symmetry_number": 1}}, "the_parted_bond_in_the_product": "H–H 4.30 Å, order 0.00", "reaction_enthalpy_at_298_K_kJ_mol": {"ωB97M-V": 40.5, "PW6B95-D3(BJ)": 55.6, "PBE0-D3(BJ)": 39.9, "r²SCAN-D4": 67.0, "range": "27.1 kJ/mol, 53% of their mean size", "signs": "agree"}, "of_which_zero_point_kJ_mol": 11.7, "reaction_entropy_at_298_K_J_mol_K": -63.9, "ωB97M-V_reaction_free_energy_at_1_bar_kJ_mol": {"100 °C": 64.7, "200 °C": 71.7, "300 °C": 78.7, "400 °C": 85.7}, "paths": [{"whole_spin": "singlet", "tries": 192, "path": "The lowest found. A lower one may exist.", "stages": [{"saddle_between": "the reactants' complex and the product, by descents in DFT", "imaginary_mode_cm-1": "1674i", "enthalpy_over_the_free_reactants_at_298_K_kJ_mol": {"ωB97M-V": 211.2, "PW6B95-D3(BJ)": 201.6, "PBE0-D3(BJ)": 185.8, "r²SCAN-D4": 174.7, "range": "36.5 kJ/mol, 19% of their mean size", "signs": "agree"}, "of_which_zero_point_kJ_mol": 9.6, "entropy_at_298_K_J_mol_K": -114.8, "parting": ["H–H 1.08 Å, order 0.32"], "forming": ["Ru–H 1.70 Å, order 0.65", "H–O 1.23 Å, order 0.41"], "other_bonds_between_the_two": ["Ru–H 1.82 Å, order 0.23"], "charge_on_the_first_reactants_atoms_e": -0.19, "spin_on_them": 0.0, "structure_Å": "Ru 0.00 0.00 0.00; F -1.00 0.43 -1.48; F -1.43 0.54 1.06; F -0.78 -1.63 -0.13; F 1.33 -0.61 -1.14; O 1.15 0.46 1.20; H 0.36 1.62 -0.38; H 0.99 1.44 0.49"}]}, {"whole_spin": "triplet", "tries": 240, "path": "None was found, which doesn't show that the reaction is slow."}], "rates": {"whole_spin": "singlet", "caution": "Some of these results are doubtful; see the notes after them.", "°C": [100, 200, 300, 400], "log10_rate_constant_cm3_per_molecule_and_s": {"ωB97M-V": [-40.7, -34.9, -31.0, -28.1], "PW6B95-D3(BJ)": [-39.4, -33.9, -30.1, -27.4], "PBE0-D3(BJ)": [-37.2, -32.1, -28.7, -26.1], "r²SCAN-D4": [-35.7, -30.9, -27.6, -25.3], "range": [5.0, 4.0, 3.4, 2.8]}, "ωB97M-V_log10_chance_per_collision": [-31.9, -26.2, -22.3, -19.4], "ωB97M-V_limited_at_300_°C_by": "a saddle", "ωB97M-V_tunnelling_factor_at_the_highest_saddle": [17.0, 4.0, 2.4, 1.8], "notes_on_the_results": {"caution": ["The triplet path has no rate, and may lie lower, so the real rate may be far higher than the one given."]}}, "doubts": ["A single product has to lose its energy in collisions, so at a reactor's low pressure the rate can be far lower, or the product may fall apart in another way.", "Some of these results are doubtful; see the notes after them."], "notes_on_the_results": {"doubts": ["RuH(OH)F4 mixes spins (⟨S²⟩ is 3.01 in ωB97M-V, for 2), so one determinant describes it poorly, and nothing was projected out.", "In ωB97X-D3(BJ) RuH(OH)F4 has a triplet form at least 304 kJ/mol lower, in which a new H–O bond has formed and a ligand has left the Ru, so it may not last.", "The singlet saddle mixes spins (⟨S²⟩ is 0.49 in ωB97M-V, for 0), so one determinant describes it poorly, and nothing was projected out.", "The rate is the singlet path's, which the products in their lowest spins can reach only by a change of spin. That crossing wasn't calculated, and can make it far slower, unless they can first form in that spin at little cost.", "The triplet path has no rate, and may lie lower, so the real rate may be far higher than the one given."]}, "run_times": ["search over shapes, conformers and spins, with the learned potential OrbMol-v2, 3 runs (2 to 8 atoms): 12 to 42 s each on 4 vCPUs (AMD EPYC, Intel Xeon).", "ωB97X-D3(BJ) relaxations and vibrations, and single points in four functionals, in PySCF, 2 runs (6 to 8 atoms): 2,823 to 3,253 s each on 16 vCPUs (AMD EPYC).", "ωB97X-D3(BJ) relaxations and vibrations, and single points in four functionals, in PySCF (2 atoms): 8 s on 4 vCPUs (AMD EPYC).", "search for a reaction's path, with the learned potential OrbMol-v2, 4 runs (8 atoms): 120 to 369 s each on 16 vCPUs (AMD EPYC, Intel Xeon).", "ωB97X-D3(BJ) saddle search and vibrations, and single points in four functionals, in PySCF (8 atoms): 2,274 s on 8 vCPUs (Intel Xeon).", "ωB97X-V relaxations and vibrations, and single points in four functionals, in PySCF (8 atoms): 692 s on 32 vCPUs (Intel Xeon)."]}